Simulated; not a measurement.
{"series": "The cleavage of fcc crystals on (1 1 1), with H between sites, 1 in 3 cells", "what_changes": "the crystal", "about": "These values are gathered from the members' own records, and the series may have further members that aren't given here. A pair of members is compared in the methods that have both. The methods disagree on it if two put it in opposite orders, each by more than any stated margin, and it's otherwise too close to tell if one is within that margin. Signs are counted likewise. A percentage is null where the mean size is within the margin. Agreement between methods doesn't show that they're right.", "quantities": [{"quantity": "the change in the relaxed work of separation, in eV for each guest", "methods_and_checks": ["The work of separation is the energy to part the crystal at a cut, per unit area, and so is the sum of the two new faces' energies. The rigid one moves the two sides apart with no atom relaxed, and the traction is its slope with the opening. The relaxed work's change for each guest is the guest's energy on the new face less that in the crystal, which is the segregation energy in Rice and Wang's theory of embrittlement. A negative one weakens the crystal. The number of guests is fixed, as in a fast fracture, and every cell is neutral. r²SCAN relaxed a member in VASP 6.6.1 (a patched build), and any other functional is a single point on its structures, strained to its own lattice but for HSE06 and r²SCAN+rVV10. On the cases calculated so far, the main method passed its check against published measurements, most of them taken from abstracts or at second hand: against hydrogen's measured heats of adsorption on metals, less those of solution, the sign was right in 16 of 16. The size was off by 27% (0.19 eV) at the median of 16, and typically 1.3 times the measured one, and the order was right in 96% of the pairs whose measurements differ by over 30%."], "members": [{"member": "Al", "r2SCAN": -0.6, "PBEsol": -0.5, "RPBE": -0.52, "r2SCAN+rVV10": -0.59}, {"member": "Cu", "r2SCAN": -0.76, "PBEsol": -0.66, "RPBE": -0.63, "r2SCAN+rVV10": -0.75}, {"member": "Rh", "note": "From either of two starts, a single point for PBEsol's value kept under half the moments of the state that it repeats, so it may be another magnetic state's. From either of two starts, a single point for RPBE's value kept under half the moments of the state that it repeats, so it may be another magnetic state's. r²SCAN gave the host's atoms at the faces moments of up to 0.17 μB, though the crystal isn't a magnet. It tends to overstate metals' magnetism.", "r2SCAN": -0.85, "PBEsol": -0.79, "RPBE": -0.74, "r2SCAN+rVV10": -0.85}, {"member": "Ir", "r2SCAN": -1.62, "PBEsol": -1.43, "RPBE": -1.48, "r2SCAN+rVV10": -1.62}], "agreement": {"margin": 0.03, "all methods": {"on_each_member's_sign": {"agree": 4, "disagree": 0}, "on_each_pair's_order": {"agree": 6, "disagree": 0}}, "PBEsol against r2SCAN": {"on_each_member's_sign": {"agree": 4, "disagree": 0}, "on_each_pair's_order": {"agree": 6, "disagree": 0}, "mean_difference": 0.113, "mean_absolute_difference_as_percent_of_the_mean_size": 11.7, "mean_absolute_difference_in_changes_between_members_as_percent_of_their_mean_size": 12.4}, "RPBE against r2SCAN": {"on_each_member's_sign": {"agree": 4, "disagree": 0}, "on_each_pair's_order": {"agree": 6, "disagree": 0}, "mean_difference": 0.115, "mean_absolute_difference_as_percent_of_the_mean_size": 12.0, "mean_absolute_difference_in_changes_between_members_as_percent_of_their_mean_size": 6.3}, "r2SCAN+rVV10 against r2SCAN": {"on_each_member's_sign": {"agree": 4, "disagree": 0}, "on_each_pair's_order": {"agree": 6, "disagree": 0}, "mean_difference": 0.005, "mean_absolute_difference_as_percent_of_the_mean_size": 0.5, "mean_absolute_difference_in_changes_between_members_as_percent_of_their_mean_size": 1.3}}}, {"quantity": "the change in the peak of the rigid traction, in per cent", "methods_and_checks": ["The work of separation is the energy to part the crystal at a cut, per unit area, and so is the sum of the two new faces' energies. The rigid one moves the two sides apart with no atom relaxed, and the traction is its slope with the opening. The relaxed work's change for each guest is the guest's energy on the new face less that in the crystal, which is the segregation energy in Rice and Wang's theory of embrittlement. A negative one weakens the crystal. The number of guests is fixed, as in a fast fracture, and every cell is neutral. r²SCAN relaxed a member in VASP 6.6.1 (a patched build), and any other functional is a single point on its structures, strained to its own lattice but for HSE06 and r²SCAN+rVV10. On the cases calculated so far, the main method passed its check against published measurements, most of them taken from abstracts or at second hand: against hydrogen's measured heats of adsorption on metals, less those of solution, the sign was right in 16 of 16. The size was off by 27% (0.19 eV) at the median of 16, and typically 1.3 times the measured one, and the order was right in 96% of the pairs whose measurements differ by over 30%."], "members": [{"member": "Al", "r2SCAN": -23.0, "PBEsol": -16.8, "RPBE": -20.4, "r2SCAN+rVV10": -22.0}, {"member": "Cu", "r2SCAN": -12.8, "PBEsol": -10.5, "RPBE": -10.1, "r2SCAN+rVV10": -12.6}, {"member": "Rh", "note": "From either of two starts, a single point for PBEsol's value kept under half the moments of the state that it repeats, so it may be another magnetic state's. From either of two starts, a single point for RPBE's value kept under half the moments of the state that it repeats, so it may be another magnetic state's. r²SCAN gave the host's atoms at the faces moments of up to 0.17 μB, though the crystal isn't a magnet. It tends to overstate metals' magnetism.", "r2SCAN": -10.7, "PBEsol": -9.6, "RPBE": -9.5, "r2SCAN+rVV10": -10.2}, {"member": "Ir", "r2SCAN": -20.0, "PBEsol": -18.3, "RPBE": -19.7, "r2SCAN+rVV10": -19.0}], "agreement": {"margin": 1.0, "all methods": {"on_each_member's_sign": {"agree": 4, "disagree": 0}, "on_each_pair's_order": {"agree": 4, "disagree": 1, "too_close_to_tell": 1}}, "PBEsol against r2SCAN": {"on_each_member's_sign": {"agree": 4, "disagree": 0}, "on_each_pair's_order": {"agree": 4, "disagree": 1, "too_close_to_tell": 1}, "mean_difference": 2.82, "mean_absolute_difference_as_percent_of_the_mean_size": 17.0, "mean_absolute_difference_in_changes_between_members_as_percent_of_their_mean_size": 36.1}, "RPBE against r2SCAN": {"on_each_member's_sign": {"agree": 4, "disagree": 0}, "on_each_pair's_order": {"agree": 4, "disagree": 0, "too_close_to_tell": 2}, "mean_difference": 1.7, "mean_absolute_difference_as_percent_of_the_mean_size": 10.2, "mean_absolute_difference_in_changes_between_members_as_percent_of_their_mean_size": 19.5}, "r2SCAN+rVV10 against r2SCAN": {"on_each_member's_sign": {"agree": 4, "disagree": 0}, "on_each_pair's_order": {"agree": 6, "disagree": 0}, "mean_difference": 0.675, "mean_absolute_difference_as_percent_of_the_mean_size": 4.1, "mean_absolute_difference_in_changes_between_members_as_percent_of_their_mean_size": 6.6}}}]}